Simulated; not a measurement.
{"step": "CH3CH2CH2* → CH3CH2CH* + H*", "face": "Mo₅Si₃(110)", "method": "r²SCAN+rVV10 single points in two plane-wave PAW programs, our DFT code and VASP 6.6.1 (at 600 eV, mostly on its GW or hard potentials, with real-space projectors and from a rough start in RPBE), on a saddle and the minima on its two sides, as rev-vdW-DF2 made them from a learned potential's path. They share the slab of 54 atoms, the k-mesh and the smearing. Both values are without spin, so that they can be compared. rev-vdW-DF2 found no moment at the saddle, though r²SCAN may have a lower, magnetic state. The minima needn't be the lowest states of the reactants and products, and a star marks what is adsorbed. This tests the programs, and says nothing of the functional's own error.", "bonded": {"before": "C to 2 Mo; H to 1 Mo", "top": "C to 2 Mo; H to 1 Mo", "after": "C to 2 Mo; H to 1 Mo and 1 Si"}, "top_above_the_minimum_before_it_eV": {"our DFT code": 0.848, "VASP": 0.845, "difference": "0.003 eV, 0.4% of their mean size"}, "top_above_the_minimum_after_it_eV": {"our DFT code": 0.061, "VASP": 0.062, "difference": "0.001 eV, of values near zero"}, "run_times": ["r²SCAN+rVV10 single point on a slab in our DFT code, with a search for lower electronic states, 3 runs (64 atoms): 94 to 299 s each on 16 vCPUs (AMD EPYC, Intel Xeon)."]}